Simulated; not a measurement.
{"material": "I4/mmm WSi₂(001) on I4/mmm Cs₂HgO₂(001)", "family": "metals on semiconductors and insulators", "design": {"substrate": "Cs2HgO2", "film": "WSi2", "fit": 1}, "method": "One abrupt interface between two stoichiometric slabs in vacuum, at 0 K, with the film strained to the substrate. Indices are on the axes of each space group's standard setting. Each crystal was relaxed beforehand in r²SCAN+rVV10 in VASP. The learned potential PET-MAD ranked its faces and endings, and with D3 chose the arrangement, and but for magnetic metals and some other magnets set the film's thinning and inner displacements and each slab's far face, which DFT holds as they are. r²SCAN+rVV10 in our DFT code (PAW, 480 eV, dipole correction) relaxed up to 6 Å on each side of the interface, and the same atoms of each slab alone, for up to three pairs of endings. The values are those of the pair with the highest work of separation less the cost of its two cuts, which is the potential's less what the bare slabs gain in DFT. Band edges are those of the unstrained bulk crystals in HSE06, plus any spin–orbit shift from r²SCAN in VASP, lined up by the atoms' potentials in each slab's middle, and followed to the interface along any field there.", "check_against_measurements": {"summary": "The barriers were compared with published measurements on 249 pairs, whatever face was measured and with a pair's two barriers related by its measured gap, and were 0.45 eV off for electrons and 0.53 for holes (root mean square), with the largest misses on wide gaps. Their differences between two substrates under one metal beat predicting none, though for electrons only narrowly without the gaps of over 5 eV, but those between two metals on one substrate didn't: they were 0.44 eV off against 0.38, though 70% of those measured at 0.2 eV or more had the right sign. The works were compared with those of 62 pairs, mostly from liquid drops on ceramics or glass and then raised by 28% (the median by which the solid metals' calculated surface energies exceed their liquids' measured surface tensions), and were 0.76 J/m² too high on average, most of all on nitrides, SiC and diamond, and their differences were worse than predicting none (1.04 against 0.54 J/m²). The dipole is unchecked. Where two metals' barriers were calculated to differ by 0.65 eV or more, the measured difference was typically a third of that, so a ranking of metals is the calculation's, and may not hold in real contacts. The 25 electron barriers that were calculated at 0.6 eV or less, with 1.5 eV or more for holes, were 0.5 eV too low on average. About a fifth of the library was added after this comparison: most of its magnets, ordered alloys and semimetals, every crystal of over 24 atoms, and those with Pr, Nd or a noble gas. Eleven electron barriers with those metals, seven of them Cr's, were then 0.77 eV off, or 0.43 without Cr on BN, which was 2.2 eV too low. Three more were stopped unfinished.", "properties": {"electron barrier": {"bar": "missed, with an error in a change of substrate of 0.63 eV, against a bar of 0.40 and 1.31 for predicting no change", "least_change_taken_as_resolved": "0.65 eV"}, "hole barrier": {"bar": "missed, with an error in a change of substrate of 0.80 eV, against a bar of 0.40 and 1.71 for predicting no change", "least_change_taken_as_resolved": "0.8 eV"}}, "failed": {"a barrier's change between two metals on one substrate": "an error of 0.44 eV, against a bar of 0.40 and 0.38 for predicting no change", "work of separation": "an error in a change of 1.04 J/m², against a bar of 0.45 and 0.54 for predicting no change"}}, "known_limit": "Against measurements of liquid metals on crystals with a gap, this method's works of separation did worse than predicting no change. They are those of ideal, clean faces, and can be many times the measured ones, above all on diamond, SiC and nitrides. Our DFT code often warns that a k-mesh, which is shifted off Γ, lacks the crystal's symmetry. For 107 bulk crystals with that warning, the HSE06 gaps were within 0.1 eV of VASP's. Its effect on the slabs is untested.", "warnings": ["Nothing tests how far the two crystals would react in time, or whether this interface could be grown. Other faces, endings or oxygen contents can give very different values."], "substrate": {"formula": "Cs2HgO2", "space_group": "I4/mmm", "lattice_lengths_A": [4.358, 4.358, 14.579], "face": "(001)", "cells_in_the_ending": 1, "outer_planes_before_relaxing": "Cs, O at 0.4 Å, Hg at 2.4 Å", "on_the_relaxed_bare_face": "each element's outermost atom lies at a depth of 0.0 Å for Cs, 0.5 Å for O and 2.4 Å for Hg", "hse06_gap_eV": 3.41, "r2scan_rvv10_gap_without_spin_orbit_coupling_eV": 2.44, "spin_orbit_coupling_included": true, "bare_ionisation_energy_eV": 3.5, "bare_electron_affinity_eV": 0.1}, "film": {"formula": "WSi2", "space_group": "I4/mmm", "lattice_lengths_A": [3.204, 3.204, 7.795], "face": "(001)", "cells_in_the_ending": 1, "outer_planes_before_relaxing": "Si, W at 1.3 Å, Si at 2.6 Å", "on_the_relaxed_bare_face": "each element's outermost atom lies at a depth of 0.0 Å for Si and 1.2 Å for W", "note": "The lattice lengths are the unstrained crystal's, and the bare levels the strained film's.", "bare_work_function_eV": 4.56}, "fit": "9 cells of WSi₂(001) on 5 of Cs₂HgO₂(001), with [010] along [2-10], in 94.9 Å² and 156 atoms; the film is strained by +1.4% and +1.4% in the plane and −0.4% along its normal", "values": {"electron_barrier_eV": 2.65, "hole_barrier_eV": 0.76, "work_of_separation_J_per_m2": 0.3, "shortest_distance_across_A": 3.56, "interface_dipole_eV": 1.82}, "standard_errors": {}, "definitions": {"electron_barrier_eV": "The substrate's conduction edge less the Fermi level.", "hole_barrier_eV": "The Fermi level less the substrate's valence edge.", "work_of_separation_J_per_m2": "The energy to part the interface into two relaxed slabs, with the film still strained.", "shortest_distance_across_A": "The shortest distance between an atom of the substrate and one of the film.", "interface_dipole_eV": "How far joining raises the film's levels against the substrate's, from where a common vacuum level puts them."}, "search": ["the learned potential PET-MAD, with D3's dispersion, relaxed 32 placings, and has a work of separation of 0.24 J/m² for this one", "Cs₂HgO₂ ends, before relaxing and in one cell of its face, in Cs, O at 0.4 Å, Hg at 2.4 Å", "WSi₂ ends, before relaxing and in one cell of its face, in Si, W at 1.3 Å, Si at 2.6 Å"], "other_endings": [], "bonding": "shortest distance across 3.56 Å (Si–Cs, the film's atom first); contacts within 1.17 times their covalent radii and 0.7 Å of both atoms' shortest: Si–Cs 9.5 per nm² at 3.56–4.12 Å", "structure": {"cell_A": [[4.358, 8.715, 0.0], [-8.715, 4.358, 0.0], [0.0, 0.0, 46.08]], "symbols": "Cs O Hg O Cs Cs O Hg O Cs Cs O Hg O Cs Cs O Hg O Cs Cs O Hg O Cs Cs O Hg O Cs Cs O Hg O Cs Cs O Hg O Cs Cs O Hg O Cs Cs O Hg O Cs Cs O Hg O Cs Cs O Hg O Cs Cs O Hg O Cs Cs O Hg O Cs Cs O Hg O Cs Si W Si Si W Si Si W Si Si W Si Si W Si Si W Si Si W Si Si W Si Si W Si Si W Si Si W Si Si W Si Si W Si Si W Si Si W Si Si W Si Si W Si Si W Si Si W Si Si W Si Si W Si Si W Si Si W Si Si W Si Si W Si Si W Si Si W Si", "substrate_atoms": 75, "positions_from_the_learned_potential_A": [[-2.17, 6.54, 6.56], [0.01, 8.72, 7.11], [-4.35, 4.36, 9.08], [-4.36, 4.36, 11.05], [-2.18, 6.54, 11.46], [-4.36, 4.36, 13.96], [-2.18, 6.54, 14.37], [-2.18, 6.54, 16.35], [-2.18, 6.54, 18.34], [-0.0, 8.72, 18.75], [-2.18, 6.54, 21.25], [0.01, 8.72, 21.65], [-4.37, 4.37, 23.61], [-4.38, 4.38, 25.56], [-2.19, 6.6, 26.09], [-2.17, 10.9, 6.56], [-4.35, 4.37, 7.11], [-4.35, 8.72, 9.08], [-4.36, 8.72, 11.05], [-2.18, 10.89, 11.46], [-4.36, 8.72, 13.96], [-2.18, 10.89, 14.37], [-2.18, 10.89, 16.35], [-2.18, 10.89, 18.34], [-4.36, 4.36, 18.75], [-2.18, 10.89, 21.25], [-4.35, 4.37, 21.64], [-4.36, 8.72, 23.61], [-4.36, 8.72, 25.55], [-2.14, 10.92, 26.19], [-6.53, 6.54, 6.56], [-4.35, 8.72, 7.11], [-8.71, 4.36, 9.08], [-8.72, 4.36, 11.05], [-6.54, 6.54, 11.46], [-8.72, 4.36, 13.96], [-6.54, 6.54, 14.37], [-6.54, 6.54, 16.35], [-6.54, 6.54, 18.34], [-4.36, 8.72, 18.75], [-6.54, 6.54, 21.25], [-4.35, 8.72, 21.63], [4.35, 8.71, 23.6], [4.35, 8.7, 25.55], [-6.64, 6.5, 26.16], [2.18, 6.54, 6.56], [-8.71, 4.37, 7.11], [0.0, 4.36, 9.08], [0.0, 4.36, 11.05], [2.18, 6.54, 11.46], [0.0, 4.36, 13.96], [2.18, 6.54, 14.37], [2.18, 6.54, 16.35], [2.18, 6.54, 18.34], [4.36, 8.72, 18.75], [2.18, 6.54, 21.25], [0.0, 0.01, 21.63], [-0.01, 4.36, 23.61], [-0.02, 4.35, 25.56], [2.22, 6.46, 26.08], [-2.17, 2.18, 6.56], [0.01, 4.37, 7.11], [0.0, 8.72, 9.08], [0.0, 8.72, 11.05], [-2.18, 2.18, 11.46], [0.0, 8.72, 13.96], [-2.18, 2.18, 14.37], [-2.18, 2.18, 16.35], [-2.18, 2.18, 18.34], [-0.0, 4.36, 18.75], [-2.18, 2.18, 21.25], [0.0, 4.37, 21.64], [-0.0, 8.72, 23.62], [-0.0, 8.72, 25.56], [-2.23, 2.2, 26.1], [-3.89, 10.2, 39.52], [-6.07, 9.48, 38.28], [-3.89, 10.2, 37.03], [-6.07, 9.48, 35.73], [-3.89, 10.21, 34.45], [-6.07, 9.48, 33.17], [-3.89, 10.2, 31.88], [-6.07, 9.48, 30.61], [-3.9, 10.2, 29.38], [-6.79, 4.39, 39.52], [-4.62, 12.38, 38.28], [-6.79, 4.39, 37.03], [-4.62, 12.38, 35.73], [-6.8, 4.4, 34.45], [-4.61, 12.38, 33.17], [-6.79, 4.39, 31.87], [-4.62, 12.38, 30.62], [-6.79, 4.39, 29.37], [-5.34, 7.3, 39.52], [-7.52, 6.57, 38.28], [-5.34, 7.3, 37.03], [-7.52, 6.57, 35.73], [-5.34, 7.3, 34.45], [-7.52, 6.57, 33.17], [-5.34, 7.3, 31.88], [-7.51, 6.57, 30.61], [-5.31, 7.32, 29.4], [-0.98, 8.75, 39.52], [-3.16, 8.02, 38.28], [-0.98, 8.75, 37.03], [-3.16, 8.03, 35.73], [-0.99, 8.75, 34.45], [-3.16, 8.03, 33.17], [-0.98, 8.75, 31.87], [-3.16, 8.02, 30.62], [-0.97, 8.76, 29.37], [-3.89, 2.94, 39.52], [-1.71, 10.93, 38.28], [-3.89, 2.94, 37.03], [-1.71, 10.93, 35.73], [-3.89, 2.94, 34.45], [-1.71, 10.93, 33.17], [-3.89, 2.94, 31.87], [-1.72, 10.93, 30.61], [-3.91, 2.95, 29.37], [-2.43, 5.85, 39.52], [-4.62, 5.12, 38.28], [-2.44, 5.84, 37.03], [-4.62, 5.12, 35.73], [-2.44, 5.85, 34.45], [-4.62, 5.12, 33.17], [-2.44, 5.84, 31.89], [-4.62, 5.12, 30.62], [-2.44, 5.83, 29.43], [1.92, 7.3, 39.52], [-0.26, 6.57, 38.28], [1.92, 7.3, 37.03], [-0.26, 6.57, 35.73], [1.92, 7.3, 34.45], [-0.26, 6.57, 33.17], [1.92, 7.3, 31.89], [-0.26, 6.57, 30.61], [1.92, 7.32, 29.43], [-0.98, 1.49, 39.52], [1.19, 9.48, 38.28], [-0.98, 1.49, 37.03], [1.2, 9.48, 35.73], [-0.99, 1.49, 34.45], [1.19, 9.48, 33.17], [-0.98, 1.49, 31.88], [1.2, 9.48, 30.61], [-0.95, 1.48, 29.39], [0.47, 4.39, 39.52], [-1.71, 3.67, 38.28], [0.47, 4.39, 37.03], [-1.71, 3.67, 35.73], [0.47, 4.4, 34.45], [-1.71, 3.67, 33.17], [0.47, 4.39, 31.87], [-1.71, 3.66, 30.61], [0.47, 4.39, 29.35]], "relaxed_positions_A": [[-2.17, 6.54, 6.56], [0.01, 8.72, 7.11], [-4.35, 4.36, 9.08], [-4.36, 4.36, 11.05], [-2.18, 6.54, 11.46], [-4.36, 4.36, 13.96], [-2.18, 6.54, 14.37], [-2.18, 6.54, 16.35], [-2.18, 6.54, 18.34], [0.0, 8.72, 18.75], [-2.18, 6.54, 21.25], [0.0, 8.71, 21.62], [-4.37, 4.37, 23.59], [-4.39, 4.37, 25.54], [-2.18, 6.6, 26.02], [-2.17, 10.9, 6.56], [-4.35, 4.37, 7.11], [-4.35, 8.72, 9.08], [-4.36, 8.72, 11.05], [-2.18, 10.89, 11.46], [-4.36, 8.72, 13.96], [-2.18, 10.89, 14.37], [-2.18, 10.89, 16.35], [-2.18, 10.89, 18.34], [-4.36, 4.36, 18.75], [-2.18, 10.89, 21.25], [-4.35, 4.36, 21.62], [-4.36, 8.72, 23.58], [-4.36, 8.72, 25.53], [-2.14, 10.92, 26.13], [-6.53, 6.54, 6.56], [-4.35, 8.72, 7.11], [-8.71, 4.36, 9.08], [-8.72, 4.36, 11.05], [-6.54, 6.54, 11.46], [-8.72, 4.36, 13.96], [-6.54, 6.54, 14.37], [-6.54, 6.54, 16.35], [-6.54, 6.54, 18.34], [-4.36, 8.72, 18.75], [-6.54, 6.54, 21.25], [-4.36, 8.71, 21.61], [4.36, 8.71, 23.59], [4.36, 8.7, 25.54], [-6.6, 6.51, 26.09], [2.18, 6.54, 6.56], [-8.71, 4.37, 7.11], [0.0, 4.36, 9.08], [0.0, 4.36, 11.05], [2.18, 6.54, 11.46], [0.0, 4.36, 13.96], [2.18, 6.54, 14.37], [2.18, 6.54, 16.35], [2.18, 6.54, 18.34], [4.36, 8.72, 18.75], [2.18, 6.54, 21.25], [-0.0, -0.0, 21.62], [-0.01, 4.35, 23.58], [-0.02, 4.35, 25.53], [2.21, 6.48, 26.04], [-2.17, 2.18, 6.56], [0.01, 4.37, 7.11], [0.0, 8.72, 9.08], [0.0, 8.72, 11.05], [-2.18, 2.18, 11.46], [0.0, 8.72, 13.96], [-2.18, 2.18, 14.37], [-2.18, 2.18, 16.35], [-2.18, 2.18, 18.34], [0.0, 4.36, 18.75], [-2.18, 2.18, 21.25], [0.0, 4.36, 21.62], [0.01, 8.72, 23.58], [0.01, 8.74, 25.53], [-2.21, 2.2, 26.07], [-3.89, 10.2, 39.58], [-6.07, 9.48, 38.34], [-3.89, 10.2, 37.08], [-6.07, 9.48, 35.78], [-3.89, 10.2, 34.51], [-6.07, 9.48, 33.22], [-3.89, 10.2, 31.93], [-6.07, 9.48, 30.65], [-3.9, 10.19, 29.45], [-6.79, 4.39, 39.58], [-4.62, 12.38, 38.34], [-6.79, 4.39, 37.08], [-4.62, 12.38, 35.78], [-6.8, 4.39, 34.51], [-4.61, 12.38, 33.22], [-6.8, 4.39, 31.93], [-4.62, 12.38, 30.65], [-6.8, 4.39, 29.45], [-5.34, 7.3, 39.58], [-7.52, 6.57, 38.34], [-5.34, 7.3, 37.08], [-7.52, 6.57, 35.78], [-5.34, 7.3, 34.51], [-7.52, 6.57, 33.22], [-5.34, 7.3, 31.93], [-7.52, 6.58, 30.65], [-5.33, 7.32, 29.47], [-0.98, 8.75, 39.58], [-3.16, 8.02, 38.34], [-0.98, 8.75, 37.08], [-3.16, 8.02, 35.78], [-0.99, 8.75, 34.51], [-3.16, 8.03, 33.22], [-0.98, 8.75, 31.93], [-3.16, 8.02, 30.65], [-0.97, 8.75, 29.44], [-3.89, 2.94, 39.58], [-1.71, 10.93, 38.34], [-3.89, 2.94, 37.08], [-1.71, 10.93, 35.78], [-3.89, 2.94, 34.51], [-1.71, 10.93, 33.22], [-3.9, 2.94, 31.93], [-1.71, 10.93, 30.65], [-3.91, 2.95, 29.45], [-2.43, 5.84, 39.58], [-4.62, 5.12, 38.34], [-2.44, 5.84, 37.08], [-4.62, 5.12, 35.78], [-2.44, 5.85, 34.51], [-4.62, 5.12, 33.22], [-2.44, 5.84, 31.94], [-4.62, 5.12, 30.65], [-2.44, 5.83, 29.49], [1.92, 7.3, 39.58], [-0.26, 6.57, 38.34], [1.92, 7.3, 37.08], [-0.26, 6.57, 35.78], [1.92, 7.3, 34.51], [-0.26, 6.57, 33.22], [1.92, 7.3, 31.94], [-0.26, 6.57, 30.65], [1.91, 7.32, 29.49], [-0.98, 1.49, 39.58], [1.19, 9.48, 38.34], [-0.98, 1.49, 37.08], [1.2, 9.48, 35.78], [-0.99, 1.49, 34.51], [1.19, 9.48, 33.22], [-0.98, 1.49, 31.93], [1.2, 9.48, 30.65], [-0.96, 1.48, 29.47], [0.47, 4.39, 39.58], [-1.71, 3.66, 38.34], [0.47, 4.39, 37.08], [-1.71, 3.67, 35.78], [0.47, 4.39, 34.51], [-1.71, 3.66, 33.22], [0.47, 4.39, 31.93], [-1.71, 3.66, 30.65], [0.46, 4.39, 29.44]], "largest_force_eV_per_A": 0.035}, "run_times": ["structure search with the learned potential PET-MAD and D3 (156 atoms): 205 s on 16 vCPUs (AMD EPYC).", "r²SCAN+rVV10 potentials and edges of a bulk crystal in our DFT code (5 atoms): 7 s on 16 vCPUs (AMD EPYC).", "HSE06 band edges of a bulk crystal in our DFT code (5 atoms): 11 s on 16 vCPUs (AMD EPYC).", "r²SCAN+rVV10 relaxation of a slab in our DFT code, 3 runs (75 to 156 atoms): 69 to 319 s each on 16 vCPUs (AMD EPYC, Intel Xeon).", "r²SCAN+rVV10 single point of a slab in our DFT code, 3 runs (75 to 156 atoms): 60 to 467 s each on 16 vCPUs (AMD EPYC, Intel Xeon)."]}